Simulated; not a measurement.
{"property": "ideal tensile strength", "host": "Mo", "host_structure": "bcc", "load": "tension along [1 0 0]", "guest": "Li on 1 of 16 Mo sites", "cell": "Mo15Li", "series": ["The ideal strength of bcc Mo in tension along [1 0 0], with a guest on 1 of 16 Mo sites", "The ideal strength of bcc Mo in tension along [1 0 0], by its share of Li on Mo sites"], "definition": "The crystal is stretched along [1 0 0], which is z, with its atoms and the other five stresses relaxed. The x axis is along [0 1 0]. The guests form an ordered, neutral superlattice, whether or not so much would dissolve. Its planes of guests can set the peak, so a random solution's strength may be quite different. The ideal strength is the first peak of the true stress against the engineering strain, along a path that keeps the cell's periodicity and the symmetry that the load leaves. It is an upper bound for a crystal with no defects, and real ones usually fail far below it.", "method": "r²SCAN, PBEsol and RPBE each relaxed the crystal and followed its own path, in VASP 6.6.1 (a patched build), in a cell of 16 atoms with 432 k-points and Methfessel–Paxton smearing of 0.2 eV. All values are from plane waves to 600 eV and the PAW datasets Mo_sv_GW and Li_sv_GW. Stresses were corrected for the basis's Pulay stress. An optimiser of ours relaxed whatever the load's symmetry leaves free, until what was left should change the stress by about 1% or 0.02 GPa, though a point, even the peak, can be some 6% high where the crystal is about to give way. The highest point was then nudged, within that symmetry, and relaxed again more tightly. A fall of under 2% or 0.12 GPa isn't counted as a peak. The peak is the highest calculated point, so its strain can be off by half a step, and its stress can be about 2% low. The runs had no spin, and at the highest stress a start from parallel moments found no lower state. With no load, the cell was also relaxed from a shake, which found nothing over 0.015 eV lower. The pure host's path, on its own usual k-mesh, was tested near its highest stress, and further back if it was unstable there. The test took the phonons by finite displacements (Phonopy), at the 32 wavevectors of a supercell of 32 atoms with 216 k-points, and long waves in every direction from the elastic constants under that stress. It misses instabilities at other wavevectors, and any that has healed by that strain. Wavevectors are in the conventional cell's reciprocal vectors. There is no spin–orbit coupling, zero-point motion or temperature.", "known_errors": "Values of this sort haven't been checked against measurements. In a sample of cases, a finer k-mesh with less smearing moved most peaks by under 1%, but several metals' by up to 7%. Where a curve pauses, the mesh can also decide whether that pause counts as the first peak, and so change the value severalfold. Single points in a second code, our DFT code, on the same structures gave most peak stresses within 2%, and all over 1 GPa within 6%. A metal's first slope is less certain than its peak. In tests of a metal with a guest, the finer mesh moved changes from the pure host of under 20% by up to 2 percentage points, so a smaller change means little.", "peak_stress_GPa": {"r2SCAN": 27.2, "PBEsol": 26.1, "RPBE": 23.7}, "agreement": "The methods span 3.5 GPa, or 14% of their mean size.", "strain_at_the_peak_percent": {"r2SCAN": 13.9, "PBEsol": 12.5, "RPBE": 13.3}, "how_the_path_ends": {"r2SCAN, PBEsol and RPBE": "The stress passes through a smooth peak."}, "earlier_instability": "Whether a distortion that the path forbids sets in earlier wasn't tested. In r²SCAN, in the pure host, no tested phonon or long wave is clearly unstable at a strain of 12.5%, where the stress is 100% of its highest.", "pure_host_peak_stress_on_the_same_k_points_GPa": {"r2SCAN": 31.6, "PBEsol": 30.1, "RPBE": 27.4}, "change_from_the_pure_host_percent": {"r2SCAN": -13.9, "PBEsol": -13.3, "RPBE": -13.5}, "agreement_on_the_change": "The methods agree on the sign. They span 0.6 percentage points, or 4% of their mean size.", "unstrained_crystal": {"space_group": "Pm-3m (221)", "conventional_cell_to_which_the_indices_refer_as_a_mean_over_the_supercell": {"r2SCAN": {"a_ang": 3.139}, "PBEsol": {"a_ang": 3.118}, "RPBE": {"a_ang": 3.164}}, "volume_that_the_guest_adds_good_to_about_1_r2SCAN_ang3": -3.0, "structure_r2SCAN": {"cell_ang": [[0.0, 6.278, 0.0], [6.278, 0.0, 0.0], [0.0, 0.0, -6.278]], "atoms_ang": ["Mo 1.577 4.701 -4.701", "Mo 4.701 1.577 -4.701", "Mo 0.000 0.000 -3.139", "Mo 1.577 1.577 -1.577", "Mo 3.139 0.000 0.000", "Mo 0.000 3.139 0.000", "Mo 1.577 1.577 -4.701", "Mo 3.139 3.139 -3.139", "Mo 4.701 1.577 -1.577", "Mo 1.577 4.701 -1.577", "Mo 3.139 3.139 0.000", "Mo 4.701 4.701 -4.701", "Mo 0.000 3.139 -3.139", "Mo 3.139 0.000 -3.139", "Mo 4.701 4.701 -1.577", "Li 0.000 0.000 0.000"]}}, "path_r2SCAN": {"columns": ["strain_percent", "stress_GPa", "energy_meV_per_atom", "volume_change_percent", "strain_along_x_percent", "strain_along_y_percent", "the_Mo–Mo_bond_that_stretches_most_ang"], "rows": ["0.0 | -0.01 | 0.0 | 0.0 | 0.0 | 0.0 | 3.153", "1.0 | 3.46 | 1.7 | 0.5 | -0.3 | -0.3 | 3.188", "2.5 | 8.24 | 10.1 | 1.2 | -0.6 | -0.6 | 3.24", "5.0 | 15.1 | 38.1 | 2.4 | -1.3 | -1.3 | 3.329", "7.5 | 20.4 | 79.7 | 3.4 | -1.9 | -1.9 | 3.416", "10.0 | 24.5 | 131.7 | 4.3 | -2.6 | -2.6 | 3.502", "12.5 | 26.9 | 190.4 | 5.1 | -3.3 | -3.3 | 3.595", "13.9 | 27.2 | 224.1 | 5.4 | -3.8 | -3.8 | 3.648", "15.0 | 27.0 | 250.9 | 5.5 | -4.2 | -4.2 | 3.69", "16.2 | 26.2 | 280.2 | 5.6 | -4.7 | -4.7 | 3.737", "17.5 | 24.7 | 307.9 | 5.4 | -5.3 | -5.3 | 3.78"]}, "path_PBEsol_strain_percent_and_stress_GPa": "0.0 0.0; 1.0 3.41; 2.5 8.13; 5.0 14.9; 7.5 20.3; 10.0 24.2; 12.5 26.1; 15.0 25.5", "path_RPBE_strain_percent_and_stress_GPa": "0.0 0.0; 1.0 3.09; 2.5 7.36; 5.0 13.4; 7.5 18.2; 10.0 21.8; 12.5 23.6; 13.3 23.7; 15.0 23.2; 17.5 20.3", "at_the_highest_stress_r2SCAN": {"space_group": "P4/mmm (123)", "stresses_xx_yy_zz_yz_xz_xy_GPa_tension_positive": [-0.02, -0.02, 27.2, 0.0, 0.0, 0.0], "bonds_in_the_cell_with_their_lengths_unstrained_and_here_ang": ["4 Mo–Mo: 3.15 to 3.65", "2 Mo–Li: 3.14 to 3.57", "6 Mo–Mo: 3.14 to 3.57", "4 Mo–Mo: 3.12 to 3.50", "8 Mo–Mo: 2.71 to 2.81", "16 Mo–Mo: 2.72 to 2.81", "8 Mo–Li: 2.73 to 2.81", "3 more sets", "12 Mo–Mo: 3.14 to 3.02", "4 Mo–Li: 3.14 to 3.02", "8 Mo–Mo: 3.15 to 3.02"], "structure": {"cell_ang": [[0.0, 6.038, 0.0], [6.038, 0.0, 0.0], [0.0, 0.0, -7.149]], "atoms_ang": ["Mo 1.508 4.530 -5.326", "Mo 4.530 1.508 -5.326", "Mo 0.000 0.000 -3.575", "Mo 1.508 1.508 -1.824", "Mo 3.019 0.000 0.000", "Mo 0.000 3.019 0.000", "Mo 1.508 1.508 -5.326", "Mo 3.019 3.019 -3.575", "Mo 4.530 1.508 -1.824", "Mo 1.508 4.530 -1.824", "Mo 3.019 3.019 0.000", "Mo 4.530 4.530 -5.326", "Mo 0.000 3.019 -3.575", "Mo 3.019 0.000 -3.575", "Mo 4.530 4.530 -1.824", "Li 0.000 0.000 0.000"]}}, "run_times": ["r²SCAN relaxation of the crystal, in VASP, 2 runs (1 atoms): 29 to 178 s each on 16 vCPUs (AMD EPYC).", "r²SCAN relaxations of the crystal with its guest, in VASP (16 atoms): 2,364 s on 32 vCPUs (AMD EPYC).", "r²SCAN relaxations along the path, in VASP, 4 runs (16 atoms): 1,346 to 1,566 s each on 32 vCPUs (AMD EPYC).", "r²SCAN relaxations along the path, in VASP, 2 runs (1 atoms): 404 to 839 s each on 16 vCPUs (AMD EPYC).", "r²SCAN phonons and stiffness of the unstrained crystal, in VASP (32 atoms): 2,504 s on 32 vCPUs (Intel Xeon).", "r²SCAN phonons and stiffness of the strained crystal, in VASP (32 atoms): 2,670 s on 32 vCPUs (Intel Xeon).", "r²SCAN single point at the peak, and a trial of moments, in VASP (16 atoms): 1,358 s on 32 vCPUs (AMD EPYC).", "PBEsol relaxation of the crystal, in VASP (16 atoms): 264 s on 32 vCPUs (AMD EPYC).", "PBEsol relaxations along the path, in VASP, 2 runs (16 atoms): 1,239 to 1,342 s each on 32 vCPUs (AMD EPYC, Intel Xeon).", "PBEsol relaxation of the crystal, in VASP (1 atoms): 20 s on 16 vCPUs (AMD EPYC).", "PBEsol relaxations along the path, in VASP (1 atoms): 135 s on 16 vCPUs (AMD EPYC).", "RPBE relaxation of the crystal, in VASP (16 atoms): 326 s on 32 vCPUs (AMD EPYC).", "RPBE relaxations along the path, in VASP, 2 runs (16 atoms): 1,288 to 1,666 s each on 32 vCPUs (AMD EPYC, Intel Xeon).", "RPBE relaxation of the crystal, in VASP (1 atoms): 20 s on 16 vCPUs (AMD EPYC).", "RPBE relaxations along the path, in VASP (1 atoms): 184 s on 16 vCPUs (AMD EPYC)."]}